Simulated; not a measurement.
{"formula": "RaNb2F11", "space_group": "Ibam", "property": "plasma frequency and Fermi velocity", "method": {"name": "r²SCAN", "program": "The DFT code and BoltzTraP2 26.3.1", "known_error": "In our tests on 28 metals, its plasma frequencies missed the measured ones by 13% in the median and were mostly too high, most of all in the magnets Fe and FeSn, at 1.7 and 2.6 times the measured."}, "notes": ["BoltzTraP2 interpolated the bands from 531 irreducible k-points. The sums over the Fermi surface are at 300 K, without spin–orbit coupling. The plasma frequency is Drude's, unscreened. All electrons are taken to have one mean free path λ, which isn't calculated. Correlations that make electrons heavier are left out.", "These are the figures of the magnetic order that is given, and can change much with that order.", "The remaining notes are on the crystal's structure and ground state.", "Nearly all the compounds of Ra from which the hull is built are copies of like elements' compounds, so a missing competing phase is likelier than usual.", "Without a U, r²SCAN can turn an insulating oxide or halide with moments into a metal.", "r²SCAN can give a metal moments that are too large, or that the real one lacks, and can choose the wrong order."], "caution": "Some of these results are doubtful; see the notes after them.", "structure": {"cell": {"a": 7.699, "b": 10.184, "c": 12.564}, "sites": [["Ra", "4a", 0, 0, 0.25], ["Nb", "8j", 0.1279, 0.3214, 0], ["F", "4d", 0.5, 0, 0], ["F", "8j", 0.1388, 0.7159, 0], ["F", "16k", 0.0941, 0.1996, 0.1168], ["F", "16k", 0.2478, 0.0772, 0.3936]], "relaxed_in": "r²SCAN", "starting_structure": "a guess, made by putting other elements into another crystal's structure, with its cell estimated from like compounds, by learned potentials and a fit to DFT's volumes"}, "values": {"plasma_frequency_eV": 0.37, "rms_fermi_velocity_1e5_m_per_s": 1.18, "resistivity_times_mean_free_path_1e-16_ohm_m2": 437, "lowest_plasma_frequency_eV": 0.05, "highest_plasma_frequency_eV": 0.59, "resistivity_times_mean_free_path_along_best_axis_1e-16_ohm_m2": 186, "resistivity_times_mean_free_path_along_worst_axis_1e-16_ohm_m2": null, "spin_polarisation_of_current_percent": 100}, "ground_state": {"method": "r²SCAN", "program": "dft", "energy_above_hull_meV_per_atom": 12, "magnetic_order": "ferromagnetic", "kind_of_order_is_decided_in_this_method": false}, "notes_on_the_results": {"notes": ["The plasma frequency is 0.59 eV along b, 0.27 along a and 0.05 along c, with a root mean square of 0.37.", "The resistivity times λ is 186 × 10⁻¹⁶ Ω m² along b, 697 along a and 20000 along c, with a harmonic mean of 437. A product of over 999 isn't given as a value, since it is only rough, and the k-mesh's noise can make it far too low.", "The mean plasma frequency is 0.37 eV for the majority spin and 0.00 eV for the minority spin, which add in squares. In these sums the two spins have 0.07 and 0.00 states per eV and atom. With one relaxation time, the current's spin polarisation is 100%, in favour of the majority spin.", "A plasma frequency under 0.2 eV may be mostly the k-mesh's noise.", "In this method it has few carriers, whose number rests on a slight overlap of the bands, so these figures are only rough.", "The remaining notes are on the crystal's structure and ground state.", "The magnetic order is undecided, since the lowest states are too close to rank with confidence."]}, "run_times": {"this_property": ["r²SCAN single point with band energies, 7 runs (28 atoms, 192 k-points, spin-polarised): from 77 s (bands at 33 k-points) to 16 min (bands at 320 k-points) on 16 vCPUs, summing to 61 min.", "BoltzTraP2, band interpolation and Boltzmann transport, 4 runs (28 atoms, 6 bands): from 2 s (33 irreducible k-points) to 5 s (531 irreducible k-points) on 4 vCPUs (AMD EPYC), summing to 12 s.", "Together these used 16 vCPU-hours."]}}